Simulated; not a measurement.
{"series": "Diffusion of Si in place of Co, with one Co vacancy, along grain boundaries of CoAl (CsCl type)", "what_changes": "the boundary", "about": "These values are gathered from the members' own records, and the series may have further members that aren't given here. A pair of members is compared in the methods that have both. The methods disagree on it if two put it in opposite orders, each by more than any stated margin, and it's otherwise too close to tell if one is within that margin. Signs are counted likewise. A percentage is null where the mean size is within the margin. Agreement between methods doesn't show that they're right.", "quantities": [{"quantity": "migration barrier in the easiest direction, in eV", "methods_and_checks": ["Each migration barrier counts from the lowest state in its own cell, so a boundary that binds the mover can have a higher one than the crystal and still carry more. A migration barrier leaves out the cost of forming the defect. Antisites weren't sought beside a guest, while one of the host's own defects stands for any small group that was found with that atom less or more. Too few measurements could be compared to pass or fail our migration barriers in conducting compounds. The mean error of r²SCAN was 1.56 eV for 3 loosely measured activation energies of guests in films of TiN (205% of their size, with all of ours too high). Such measurements disagree widely, and a film may have open gaps between its grains."]}, {"quantity": "segregation energy of the lowest state, in eV (negative where it's bound)"}, {"quantity": "migration barrier in the easiest direction less the perfect crystal's, in eV"}, {"quantity": "activation energy of that mover's dilute flux in the easiest direction less the perfect crystal's, in eV (with the segregation energy counted)"}]}